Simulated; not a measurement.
{"formula": "Sc2NbC2", "space_group": "R-3m", "property": "magnetic ground state among collinear orders", "method": {"name": "r²SCAN", "program": "dft", "known_error": "On metals with no moment on V to Ni or in an f shell in our tests, it told rightly whether a magnet has a net moment or is an antiferromagnet in 4 of 7, gave moments to 7 of 18 that have no magnetic order, and made weak magnets' moments several times too large. Its competing phases and elements may have used one too. Put on one zero, their energies agreed within 0.13 meV per atom in nine of ten, but about one magnetic run in fifty ended in another state."}, "notes": ["The moments are spins alone, and a site's is that within a sphere whose radius is about 0.4 of its atom's shortest bond."], "caution": "Some of these results are doubtful; see the notes after them.", "structure": {"cell": {"a": 3.231, "c": 24.425}, "sites": [["Sc", "6c", 0, 0, 0.2298], ["Nb", "3a", 0, 0, 0], ["C", "6c", 0, 0, 0.3862]], "relaxed_in": "r²SCAN", "starting_structure": "a guess, made by putting other elements into another crystal's structure, and relaxing or resizing it with learned potentials"}, "values": {"magnetic_order": "antiferromagnetic", "kind_of_order_is_decided_in_this_method": true, "net_moment_μB_per_formula_unit": 0.0, "site_moments_μB": {"Sc": [0.09, -0.09]}, "list_of_orders": [{"order": "the ground state's order", "energy_meV_per_magnetic_atom": -14.5}, {"order": "no moments", "energy_meV_per_magnetic_atom": 0}]}, "ground_state": {"method": "r²SCAN", "program": "dft", "energy_above_hull_meV_per_atom": 23}, "notes_on_the_results": {"notes": ["By their coarse meshes of k-points, the list's energies can be several meV off.", "The crystal lies 23 meV per atom above another structure of this formula, one from our own calculations in space group P-3m1.", "Spins are parallel out to 3.23 Å, and opposed in all of the Sc–Sc pairs at 3.60 Å and in all at 4.84 Å. The spins form alternating (001) layers, 3.1 to 5.1 Å apart. Only some starts reach its moments, and DFT often gives such a metal moments that the real one lacks, so this one's may not be real.", "This is the lowest state found from eight collinear starts. The list's distances and energies, per Sc, are from rougher runs with fewer k-points, on the structure relaxed from parallel spins. With the two compared states relaxed and with the full k-points, this state lies 16.0 meV per Sc below the state without moments."]}}